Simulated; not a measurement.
{"series": "Wet etching by H₂O₂ with F⁻, as an oxidant, with 3 further water molecules: Si–H, with H or GeH₃ on the centre", "what_changes": "the number of GeH₃ groups on the centre", "about": "These values are gathered from the members' own records, and the series may have further members that aren't given here. A pair of members is compared in the methods that have both. The methods disagree on it if two put it in opposite orders, each by more than any stated margin, and it's otherwise too close to tell if one is within that margin. Signs are counted likewise. A percentage is null where the mean size is within the margin. Agreement between methods doesn't show that they're right.", "quantities": [{"quantity": "the free-energy barrier at 25 °C, in kJ/mol, as the largest rise from the separate reactants, their complex or an intermediate", "methods_and_checks": ["Each cluster is a free molecule, whose name gives the bond that breaks after a dash, or as atoms 1 and 2 of its SMILES, and one step's rate isn't a film's etch rate. The functionals' values are def2-TZVPD single points by PySCF 2.15.1, in SMD water unless another continuum is named, on B3LYP-D4's structures, which a learned potential proposed, and with B3LYP-D4's vibrations. Any CCSD(T) is Psi4 1.11's DLPNO, with MP2's correction to the basis limit and ωB97M-V's solvation. The separate reactants are the cluster alone, and the etchant with its waters, each at 1 mol/L but for water, which is pure. Every method's barrier is along the path whose top is the lowest found by ωB97M-V, though it may start from a minimum beside that path, and every method's highest free energy is on that same path, which needn't be the lowest by the other methods. These calculations missed their check against measurements. ωB97M-V's barriers are 13 kJ/mol (17%) off on average for molecules in water, and order 49 of 53 clearly different pairs rightly, but its differences are about as far off as the measured ones are large. Against films' etch rates it's 27 kJ/mol (30%) off for Si, Ge and their compounds, and 44 (54%) too low for metals' oxides. It orders only 24 of 35 clear pairs of films rightly, and wrongly makes nitride faster than silica in dilute HF, and Ge slower than Si in H₂O₂.", "In our oxidations by peroxides, ωB97M-V is on average 14 kJ/mol (about 12% of the barrier) above CCSD(T) at 100 highest saddles whose O–O is over 1.7 Å, by up to 49, but on average level with it at 292 shorter ones. So a barrier with a long O–O is probably too high, and its choice between two mechanisms with unlike O–O lengths is unreliable.", "The products' complex is the lowest oxidised form that was found, which may lie further steps beyond the last saddle.", "The etchant's parts start together, and the cost of bringing them together from a dilute bath is left out."], "members": [{"member": "SiH₃–H", "note": "Oxidation in several steps. Its zero leaves out the coming together of F⁻ and H₂O₂ from a dilute bath, whose free energy is −6 kJ/mol by ωB97M-V at 1 mol/L, from three waters round each.", "ωB97M-V": 140.5, "PBE0-D3(BJ)": 121.0, "r²SCAN-D4": 89.1, "LC-ωPBE-D3(BJ)": 161.0, "CCSD(T)": 136.4, "ωB97M-V in C-PCM": 128.5}, {"member": "SiH₂(GeH₃)–H", "note": "Oxidation in several steps. Its zero leaves out the coming together of F⁻ and H₂O₂ from a dilute bath, whose free energy is −6 kJ/mol by ωB97M-V at 1 mol/L, from three waters round each.", "ωB97M-V": 147.4, "PBE0-D3(BJ)": 125.3, "r²SCAN-D4": 89.9, "LC-ωPBE-D3(BJ)": 172.3, "ωB97M-V in C-PCM": 132.8}, {"member": "SiH(GeH₃)₂–H", "note": "Oxidation in several steps. Its zero leaves out the coming together of F⁻ and H₂O₂ from a dilute bath, whose free energy is −6 kJ/mol by ωB97M-V at 1 mol/L, from three waters round each.", "ωB97M-V": 148.9, "PBE0-D3(BJ)": 127.9, "r²SCAN-D4": 92.1, "LC-ωPBE-D3(BJ)": 174.1, "ωB97M-V in C-PCM": 135.1}, {"member": "Si(GeH₃)₃–H", "note": "Oxidation in several steps. Its zero leaves out the coming together of F⁻ and H₂O₂ from a dilute bath, whose free energy is −6 kJ/mol by ωB97M-V at 1 mol/L, from three waters round each.", "ωB97M-V": 149.5, "PBE0-D3(BJ)": 133.6, "r²SCAN-D4": 99.8, "LC-ωPBE-D3(BJ)": 177.7, "ωB97M-V in C-PCM": 141.6}], "agreement": {"margin": 4.0, "all methods": {"on_each_member's_sign": {"agree": 4, "disagree": 0}, "on_each_pair's_order": {"agree": 1, "disagree": 0, "too_close_to_tell": 5}}, "PBE0-D3(BJ) against ωB97M-V": {"on_each_member's_sign": {"agree": 4, "disagree": 0}, "on_each_pair's_order": {"agree": 3, "disagree": 0, "too_close_to_tell": 3}, "mean_difference": -19.6, "mean_absolute_difference_as_percent_of_the_mean_size": 13.4, "mean_absolute_difference_in_changes_between_members_as_percent_of_their_mean_size": 70.5}, "r²SCAN-D4 against ωB97M-V": {"on_each_member's_sign": {"agree": 4, "disagree": 0}, "on_each_pair's_order": {"agree": 1, "disagree": 0, "too_close_to_tell": 5}, "mean_difference": -53.9, "mean_absolute_difference_as_percent_of_the_mean_size": 36.7, "mean_absolute_difference_in_changes_between_members_as_percent_of_their_mean_size": 101.1}, "LC-ωPBE-D3(BJ) against ωB97M-V": {"on_each_member's_sign": {"agree": 4, "disagree": 0}, "on_each_pair's_order": {"agree": 3, "disagree": 0, "too_close_to_tell": 3}, "mean_difference": 24.7, "mean_absolute_difference_as_percent_of_the_mean_size": 16.9, "mean_absolute_difference_in_changes_between_members_as_percent_of_their_mean_size": 82.1}, "ωB97M-V in C-PCM against ωB97M-V": {"on_each_member's_sign": {"agree": 4, "disagree": 0}, "on_each_pair's_order": {"agree": 3, "disagree": 0, "too_close_to_tell": 3}, "mean_difference": -12.1, "mean_absolute_difference_as_percent_of_the_mean_size": 8.2, "mean_absolute_difference_in_changes_between_members_as_percent_of_their_mean_size": 76.8}}}, {"quantity": "the path's highest free energy above the separate reactants at 25 °C, in kJ/mol", "methods_and_checks": ["Each cluster is a free molecule, whose name gives the bond that breaks after a dash, or as atoms 1 and 2 of its SMILES, and one step's rate isn't a film's etch rate. The functionals' values are def2-TZVPD single points by PySCF 2.15.1, in SMD water unless another continuum is named, on B3LYP-D4's structures, which a learned potential proposed, and with B3LYP-D4's vibrations. Any CCSD(T) is Psi4 1.11's DLPNO, with MP2's correction to the basis limit and ωB97M-V's solvation. The separate reactants are the cluster alone, and the etchant with its waters, each at 1 mol/L but for water, which is pure. Every method's barrier is along the path whose top is the lowest found by ωB97M-V, though it may start from a minimum beside that path, and every method's highest free energy is on that same path, which needn't be the lowest by the other methods. These calculations missed their check against measurements. ωB97M-V's barriers are 13 kJ/mol (17%) off on average for molecules in water, and order 49 of 53 clearly different pairs rightly, but its differences are about as far off as the measured ones are large. Against films' etch rates it's 27 kJ/mol (30%) off for Si, Ge and their compounds, and 44 (54%) too low for metals' oxides. It orders only 24 of 35 clear pairs of films rightly, and wrongly makes nitride faster than silica in dilute HF, and Ge slower than Si in H₂O₂.", "In our oxidations by peroxides, ωB97M-V is on average 14 kJ/mol (about 12% of the barrier) above CCSD(T) at 100 highest saddles whose O–O is over 1.7 Å, by up to 49, but on average level with it at 292 shorter ones. So a barrier with a long O–O is probably too high, and its choice between two mechanisms with unlike O–O lengths is unreliable.", "The products' complex is the lowest oxidised form that was found, which may lie further steps beyond the last saddle.", "The etchant's parts start together, and the cost of bringing them together from a dilute bath is left out."], "members": [{"member": "SiH₃–H", "ωB97M-V": 140.5, "PBE0-D3(BJ)": 121.0, "r²SCAN-D4": 89.1, "LC-ωPBE-D3(BJ)": 161.0, "CCSD(T)": 136.4, "ωB97M-V in C-PCM": 128.5}, {"member": "SiH₂(GeH₃)–H", "ωB97M-V": 147.4, "PBE0-D3(BJ)": 125.3, "r²SCAN-D4": 89.9, "LC-ωPBE-D3(BJ)": 172.3, "ωB97M-V in C-PCM": 132.8}, {"member": "SiH(GeH₃)₂–H", "ωB97M-V": 148.9, "PBE0-D3(BJ)": 127.9, "r²SCAN-D4": 92.1, "LC-ωPBE-D3(BJ)": 174.1, "ωB97M-V in C-PCM": 135.1}, {"member": "Si(GeH₃)₃–H", "ωB97M-V": 149.5, "PBE0-D3(BJ)": 133.6, "r²SCAN-D4": 99.8, "LC-ωPBE-D3(BJ)": 177.7, "ωB97M-V in C-PCM": 141.6}], "agreement": {"margin": 4.0, "all methods": {"on_each_member's_sign": {"agree": 4, "disagree": 0}, "on_each_pair's_order": {"agree": 1, "disagree": 0, "too_close_to_tell": 5}}, "PBE0-D3(BJ) against ωB97M-V": {"on_each_member's_sign": {"agree": 4, "disagree": 0}, "on_each_pair's_order": {"agree": 3, "disagree": 0, "too_close_to_tell": 3}, "mean_difference": -19.6, "mean_absolute_difference_as_percent_of_the_mean_size": 13.4, "mean_absolute_difference_in_changes_between_members_as_percent_of_their_mean_size": 70.5}, "r²SCAN-D4 against ωB97M-V": {"on_each_member's_sign": {"agree": 4, "disagree": 0}, "on_each_pair's_order": {"agree": 1, "disagree": 0, "too_close_to_tell": 5}, "mean_difference": -53.9, "mean_absolute_difference_as_percent_of_the_mean_size": 36.7, "mean_absolute_difference_in_changes_between_members_as_percent_of_their_mean_size": 101.1}, "LC-ωPBE-D3(BJ) against ωB97M-V": {"on_each_member's_sign": {"agree": 4, "disagree": 0}, "on_each_pair's_order": {"agree": 3, "disagree": 0, "too_close_to_tell": 3}, "mean_difference": 24.7, "mean_absolute_difference_as_percent_of_the_mean_size": 16.9, "mean_absolute_difference_in_changes_between_members_as_percent_of_their_mean_size": 82.1}, "ωB97M-V in C-PCM against ωB97M-V": {"on_each_member's_sign": {"agree": 4, "disagree": 0}, "on_each_pair's_order": {"agree": 3, "disagree": 0, "too_close_to_tell": 3}, "mean_difference": -12.1, "mean_absolute_difference_as_percent_of_the_mean_size": 8.2, "mean_absolute_difference_in_changes_between_members_as_percent_of_their_mean_size": 76.8}}}]}